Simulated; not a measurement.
{"property": "ideal tensile strength", "host": "Mo", "host_structure": "bcc", "load": "tension along [1 0 0]", "guest": "Pd on 1 of 16 Mo sites", "cell": "Mo15Pd", "series": ["The ideal strength of bcc Mo in tension along [1 0 0], with a guest on 1 of 16 Mo sites", "The ideal strength of bcc Mo in tension along [1 0 0], by its share of Pd on Mo sites"], "definition": "The crystal is stretched along [1 0 0], which is z, with its atoms and the other five stresses relaxed. The x axis is along [0 1 0]. The guests form an ordered, neutral superlattice, whether or not so much would dissolve. Its planes of guests can set the peak, so a random solution's strength may be quite different. The ideal strength is the first peak of the true stress against the engineering strain, along a path that keeps the cell's periodicity and the symmetry that the load leaves. It is an upper bound for a crystal with no defects, and real ones usually fail far below it.", "method": "r²SCAN, PBEsol and RPBE each relaxed the crystal and followed its own path, in VASP 6.6.1 (a patched build), in a cell of 16 atoms with 432 k-points and Methfessel–Paxton smearing of 0.2 eV. All values are from plane waves to 600 eV and the PAW datasets Mo_sv_GW and Pd_sv_GW. Stresses were corrected for the basis's Pulay stress. An optimiser of ours relaxed whatever the load's symmetry leaves free, until what was left should change the stress by about 1% or 0.02 GPa, though a point, even the peak, can be some 6% high where the crystal is about to give way. The highest point was then nudged, within that symmetry, and relaxed again more tightly. A fall of under 2% or 0.12 GPa isn't counted as a peak. The peak is the highest calculated point, so its strain can be off by half a step, and its stress can be about 2% low. The runs had no spin, and at the highest stress a start from parallel moments found no lower state. With no load, the cell was also relaxed from a shake, which found nothing over 0.015 eV lower. The pure host's path, on its own usual k-mesh, was tested near its highest stress, and further back if it was unstable there. The test took the phonons by finite displacements (Phonopy), at the 32 wavevectors of a supercell of 32 atoms with 216 k-points, and long waves in every direction from the elastic constants under that stress. It misses instabilities at other wavevectors, and any that has healed by that strain. Wavevectors are in the conventional cell's reciprocal vectors. There is no spin–orbit coupling, zero-point motion or temperature.", "known_errors": "Values of this sort haven't been checked against measurements. In a sample of cases, a finer k-mesh with less smearing moved most peaks by under 1%, but several metals' by up to 7%. Where a curve pauses, the mesh can also decide whether that pause counts as the first peak, and so change the value severalfold. Single points in a second code, our DFT code, on the same structures gave most peak stresses within 2%, and all over 1 GPa within 6%. A metal's first slope is less certain than its peak. In tests of a metal with a guest, the finer mesh moved changes from the pure host of under 20% by up to 2 percentage points, so a smaller change means little.", "peak_stress_GPa": {"r2SCAN": 23.4, "PBEsol": 22.0, "RPBE": 19.9}, "agreement": "The methods span 3.5 GPa, or 16% of their mean size.", "strain_at_the_peak_percent": {"r2SCAN": 11.2, "PBEsol": 11.2, "RPBE": 11.2}, "how_the_path_ends": {"r2SCAN, PBEsol and RPBE": "The stress passes through a smooth peak."}, "earlier_instability": "Whether a distortion that the path forbids sets in earlier wasn't tested. In r²SCAN, in the pure host, no tested phonon or long wave is clearly unstable at a strain of 12.5%, where the stress is 100% of its highest.", "pure_host_peak_stress_on_the_same_k_points_GPa": {"r2SCAN": 31.6, "PBEsol": 30.1, "RPBE": 27.4}, "change_from_the_pure_host_percent": {"r2SCAN": -25.8, "PBEsol": -27.1, "RPBE": -27.3}, "agreement_on_the_change": "The methods agree on the sign. They span 1.5 percentage points, or 6% of their mean size.", "unstrained_crystal": {"space_group": "Pm-3m (221)", "conventional_cell_to_which_the_indices_refer_as_a_mean_over_the_supercell": {"r2SCAN": {"a_ang": 3.15}, "PBEsol": {"a_ang": 3.129}, "RPBE": {"a_ang": 3.176}}, "volume_that_the_guest_adds_good_to_about_1_r2SCAN_ang3": -0.4, "structure_r2SCAN": {"cell_ang": [[0.0, 6.3, 0.0], [6.3, 0.0, 0.0], [0.0, 0.0, -6.3]], "atoms_ang": ["Mo 1.597 4.702 -4.702", "Mo 4.702 1.597 -4.702", "Mo 0.000 0.000 -3.150", "Mo 1.597 1.597 -1.597", "Mo 3.150 0.000 0.000", "Mo 0.000 3.150 0.000", "Mo 1.597 1.597 -4.702", "Mo 3.150 3.150 -3.150", "Mo 4.702 1.597 -1.597", "Mo 1.597 4.702 -1.597", "Mo 3.150 3.150 0.000", "Mo 4.702 4.702 -4.702", "Mo 0.000 3.150 -3.150", "Mo 3.150 0.000 -3.150", "Mo 4.702 4.702 -1.597", "Pd 0.000 0.000 0.000"]}}, "path_r2SCAN": {"columns": ["strain_percent", "stress_GPa", "energy_meV_per_atom", "volume_change_percent", "strain_along_x_percent", "strain_along_y_percent", "the_Mo–Mo_bond_that_stretches_most_ang"], "rows": ["0.0 | 0.02 | 0.0 | 0.0 | 0.0 | 0.0 | 3.194", "1.0 | 3.25 | 1.6 | 0.4 | -0.3 | -0.3 | 3.231", "2.5 | 7.72 | 9.6 | 1.0 | -0.7 | -0.7 | 3.286", "5.0 | 14.2 | 36.0 | 2.0 | -1.4 | -1.4 | 3.378", "7.5 | 19.3 | 75.5 | 3.0 | -2.1 | -2.1 | 3.472", "10.0 | 22.6 | 124.4 | 3.7 | -2.9 | -2.9 | 3.567", "11.2 | 23.4 | 150.8 | 4.0 | -3.3 | -3.3 | 3.619", "12.5 | 23.4 | 177.4 | 4.1 | -3.8 | -3.8 | 3.67", "15.0 | 22.3 | 228.2 | 4.3 | -4.8 | -4.8 | 3.77"]}, "path_PBEsol_strain_percent_and_stress_GPa": "0.0 0.01; 1.0 3.15; 2.5 7.49; 5.0 13.8; 7.5 18.6; 10.0 21.5; 11.2 22.0; 12.5 21.6; 15.0 19.9", "path_RPBE_strain_percent_and_stress_GPa": "0.0 0.0; 1.0 2.85; 2.5 6.79; 5.0 12.4; 7.5 16.8; 10.0 19.5; 11.2 19.9; 12.5 19.8; 15.0 18.5", "at_the_highest_stress_r2SCAN": {"space_group": "P4/mmm (123)", "stresses_xx_yy_zz_yz_xz_xy_GPa_tension_positive": [0.0, 0.0, 23.4, 0.0, 0.0, 0.0], "bonds_in_the_cell_with_their_lengths_unstrained_and_here_ang": ["4 Mo–Mo: 3.19 to 3.62", "2 Mo–Pd: 3.15 to 3.50", "6 Mo–Mo: 3.15 to 3.50", "4 Mo–Mo: 3.11 to 3.39", "8 Mo–Mo: 2.72 to 2.81", "16 Mo–Mo: 2.74 to 2.81", "8 Mo–Mo: 2.69 to 2.74", "4 more sets", "12 Mo–Mo: 3.15 to 3.04", "4 Mo–Pd: 3.15 to 3.04", "8 Mo–Mo: 3.19 to 3.05"], "structure": {"cell_ang": [[0.0, 6.09, 0.0], [6.09, 0.0, 0.0], [0.0, 0.0, -7.008]], "atoms_ang": ["Mo 1.525 4.565 -5.199", "Mo 4.565 1.525 -5.199", "Mo 0.000 0.000 -3.504", "Mo 1.525 1.525 -1.809", "Mo 3.045 0.000 0.000", "Mo 0.000 3.045 0.000", "Mo 1.525 1.525 -5.199", "Mo 3.045 3.045 -3.504", "Mo 4.565 1.525 -1.809", "Mo 1.525 4.565 -1.809", "Mo 3.045 3.045 0.000", "Mo 4.565 4.565 -5.199", "Mo 0.000 3.045 -3.504", "Mo 3.045 0.000 -3.504", "Mo 4.565 4.565 -1.809", "Pd 0.000 0.000 0.000"]}}, "run_times": ["r²SCAN relaxation of the crystal, in VASP, 2 runs (1 atoms): 29 to 178 s each on 16 vCPUs (AMD EPYC).", "r²SCAN relaxations of the crystal with its guest, in VASP (16 atoms): 2,732 s on 32 vCPUs (AMD EPYC).", "r²SCAN relaxations along the path, in VASP, 3 runs (16 atoms): 1,289 to 1,642 s each on 32 vCPUs (AMD EPYC, Intel Xeon).", "r²SCAN relaxations along the path, in VASP, 2 runs (1 atoms): 404 to 839 s each on 16 vCPUs (AMD EPYC).", "r²SCAN phonons and stiffness of the unstrained crystal, in VASP (32 atoms): 2,504 s on 32 vCPUs (Intel Xeon).", "r²SCAN phonons and stiffness of the strained crystal, in VASP (32 atoms): 2,670 s on 32 vCPUs (Intel Xeon).", "r²SCAN single point at the peak, and a trial of moments, in VASP (16 atoms): 1,284 s on 32 vCPUs (AMD EPYC).", "PBEsol relaxation of the crystal, in VASP (16 atoms): 421 s on 32 vCPUs (Intel Xeon).", "PBEsol relaxations along the path, in VASP, 3 runs (16 atoms): 892 to 1,270 s each on 32 vCPUs (AMD EPYC, Intel Xeon).", "PBEsol relaxation of the crystal, in VASP (1 atoms): 20 s on 16 vCPUs (AMD EPYC).", "PBEsol relaxations along the path, in VASP (1 atoms): 135 s on 16 vCPUs (AMD EPYC).", "RPBE relaxation of the crystal, in VASP (16 atoms): 389 s on 32 vCPUs (AMD EPYC).", "RPBE relaxations along the path, in VASP, 2 runs (16 atoms): 1,356 to 1,705 s each on 32 vCPUs (AMD EPYC, Intel Xeon).", "RPBE relaxation of the crystal, in VASP (1 atoms): 20 s on 16 vCPUs (AMD EPYC).", "RPBE relaxations along the path, in VASP (1 atoms): 184 s on 16 vCPUs (AMD EPYC)."]}